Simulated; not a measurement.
{"material": "P-6m2 WN(0001) on R-3 YI₃(0001)", "family": "metals on semiconductors and insulators", "design": {"substrate": "YI3", "film": "WN", "fit": 1}, "method": "One abrupt interface between two stoichiometric slabs in vacuum, at 0 K, with the film strained to the substrate. Indices are on the axes of each space group's standard setting. Each crystal was relaxed beforehand in r²SCAN+rVV10 in VASP. The learned potential PET-MAD ranked its faces and endings, and with D3 chose the arrangement, and but for magnetic metals and some other magnets set the film's thinning and inner displacements and each slab's far face, which DFT holds as they are. r²SCAN+rVV10 in our DFT code (PAW, 480 eV, dipole correction) relaxed up to 6 Å on each side of the interface, and the same atoms of each slab alone, for up to three pairs of endings. The values are those of the pair with the highest work of separation less the cost of its two cuts, which is the potential's less what the bare slabs gain in DFT. Band edges are those of the unstrained bulk crystals in HSE06, plus any spin–orbit shift from r²SCAN in VASP, lined up by the atoms' potentials in each slab's middle, and followed to the interface along any field there.", "check_against_measurements": {"summary": "The barriers were compared with published measurements on 249 pairs, whatever face was measured and with a pair's two barriers related by its measured gap, and were 0.45 eV off for electrons and 0.53 for holes (root mean square), with the largest misses on wide gaps. Their differences between two substrates under one metal beat predicting none, though for electrons only narrowly without the gaps of over 5 eV, but those between two metals on one substrate didn't: they were 0.44 eV off against 0.38, though 70% of those measured at 0.2 eV or more had the right sign. The works were compared with those of 62 pairs, mostly from liquid drops on ceramics or glass and then raised by 28% (the median by which the solid metals' calculated surface energies exceed their liquids' measured surface tensions), and were 0.76 J/m² too high on average, most of all on nitrides, SiC and diamond, and their differences were worse than predicting none (1.04 against 0.54 J/m²). The dipole is unchecked. Where two metals' barriers were calculated to differ by 0.65 eV or more, the measured difference was typically a third of that, so a ranking of metals is the calculation's, and may not hold in real contacts. The 25 electron barriers that were calculated at 0.6 eV or less, with 1.5 eV or more for holes, were 0.5 eV too low on average. About a fifth of the library was added after this comparison: most of its magnets, ordered alloys and semimetals, every crystal of over 24 atoms, and those with Pr, Nd or a noble gas. Eleven electron barriers with those metals, seven of them Cr's, were then 0.77 eV off, or 0.43 without Cr on BN, which was 2.2 eV too low. Three more were stopped unfinished.", "properties": {"electron barrier": {"bar": "missed, with an error in a change of substrate of 0.63 eV, against a bar of 0.40 and 1.31 for predicting no change", "least_change_taken_as_resolved": "0.65 eV"}, "hole barrier": {"bar": "missed, with an error in a change of substrate of 0.80 eV, against a bar of 0.40 and 1.71 for predicting no change", "least_change_taken_as_resolved": "0.8 eV"}}, "failed": {"a barrier's change between two metals on one substrate": "an error of 0.44 eV, against a bar of 0.40 and 0.38 for predicting no change", "work of separation": "an error in a change of 1.04 J/m², against a bar of 0.45 and 0.54 for predicting no change"}}, "known_limit": "Against measurements of liquid metals on crystals with a gap, this method's works of separation did worse than predicting no change. They are those of ideal, clean faces, and can be many times the measured ones, above all on diamond, SiC and nitrides. Our DFT code often warns that a k-mesh, which is shifted off Γ, lacks the crystal's symmetry. For 107 bulk crystals with that warning, the HSE06 gaps were within 0.1 eV of VASP's. Its effect on the slabs is untested.", "warnings": ["Nothing tests how far the two crystals would react in time, or whether this interface could be grown. Other faces, endings or oxygen contents can give very different values."], "substrate": {"formula": "YI3", "space_group": "R-3", "lattice_lengths_A": [7.508, 7.508, 20.867], "face": "(0001)", "cells_in_the_ending": 1, "outer_planes_before_relaxing": "I₃, Y₂ at 1.8 Å", "on_the_relaxed_bare_face": "each element's outermost atom lies at a depth of 0.0 Å for I and 1.7 Å for Y", "hse06_gap_eV": 3.38, "r2scan_rvv10_gap_without_spin_orbit_coupling_eV": 3.11, "spin_orbit_coupling_included": true, "bare_ionisation_energy_eV": 6.66, "bare_electron_affinity_eV": 3.28}, "film": {"formula": "WN", "space_group": "P-6m2", "lattice_lengths_A": [2.845, 2.845, 2.888], "face": "(0001)", "cells_in_the_ending": 1, "outer_planes_before_relaxing": "N, W at 1.4 Å, N at 2.9 Å", "on_the_relaxed_bare_face": "each element's outermost atom lies at a depth of 0.0 Å for N and 1.1 Å for W", "note": "The lattice lengths are the unstrained crystal's, and the bare levels the strained film's.", "bare_work_function_eV": 7.15}, "fit": "7 cells of WN(0001) on 1 of YI₃(0001), with [1-540] along [1-210], in 48.8 Å² and 80 atoms; the film is strained by −0.2% and −0.2% in the plane and +0.3% along its normal", "values": {"electron_barrier_eV": 3.07, "hole_barrier_eV": 0.31, "work_of_separation_J_per_m2": 0.34, "shortest_distance_across_A": 3.05, "interface_dipole_eV": 0.8}, "standard_errors": {"electron_barrier_eV": 0.94, "hole_barrier_eV": 0.94, "interface_dipole_eV": 0.01, "shortest_distance_across_A": 0.26}, "definitions": {"electron_barrier_eV": "The substrate's conduction edge less the Fermi level.", "hole_barrier_eV": "The Fermi level less the substrate's valence edge.", "work_of_separation_J_per_m2": "The energy to part the interface into two relaxed slabs, with the film still strained.", "shortest_distance_across_A": "The shortest distance between an atom of the substrate and one of the film.", "interface_dipole_eV": "How far joining raises the film's levels against the substrate's, from where a common vacuum level puts them.", "standard_errors": "Rough allowances for tied endings, a field in a slab, charge in r²SCAN's bands or a semimetal's gap on the k-mesh. They aren't statistical, and leave out the method's own error."}, "search": ["the learned potential PET-MAD, with D3's dispersion, relaxed 64 placings of 2 pairs of endings, and has a work of separation of 0.45 J/m² for this one", "YI₃ ends, before relaxing and in one cell of its face, in I₃, Y₂ at 1.8 Å", "WN ends, before relaxing and in one cell of its face, in N, W at 1.4 Å, N at 2.9 Å"], "other_endings": ["in the same DFT with WN ending in W, N at 1.4 Å, W at 2.9 Å, which ranks 0.01 J/m² behind: electron barrier 1.19 eV, hole barrier 2.19 eV, dipole +0.82 eV and work of separation 0.33 J/m², with a bare work function of 5.29 eV for WN and W–I nearest across (its joined cell's furthest atom, of I, moved 0.24 Å)", "another pair of endings ties with the first, in this ranking or in the potential's alone, so its values could have come first"], "bonding": "shortest distance across 3.05 Å (N–I, the film's atom first); contacts within 1.17 times their covalent radii and 0.7 Å of both atoms' shortest: none", "structure": {"cell_A": [[7.508, 0.0, 0.0], [-3.754, 6.502, 0.0], [0.0, 0.0, 43.2]], "symbols": "I I I Y Y I I I I I I Y Y I I I I I I Y Y I I I W N W N W N W N W N W N W N W N W N W N W N W N W N W N W N W N W N W N W N W N W N W N W N W N W N W N W N W N", "substrate_atoms": 24, "positions_from_the_learned_potential_A": [[-1.29, 6.43, 6.53], [2.46, 4.4, 6.53], [-1.17, 2.16, 6.53], [3.75, 6.5, 8.29], [-0.01, 4.33, 8.28], [-2.47, 4.4, 10.04], [1.29, 6.43, 10.04], [1.17, 2.17, 10.04], [2.47, 4.27, 13.49], [6.22, 2.23, 13.49], [2.58, 0.01, 13.49], [-0.0, 4.33, 15.24], [3.75, 2.17, 15.25], [1.28, 2.23, 17.0], [-2.46, 4.27, 17.0], [1.18, 6.5, 17.0], [6.23, 2.08, 20.45], [2.47, 0.09, 20.45], [2.62, 4.34, 20.45], [3.78, 2.17, 22.24], [-3.72, 6.5, 22.25], [5.03, 0.01, 23.9], [1.3, 2.12, 23.95], [4.99, 4.33, 23.94], [2.37, 3.33, 36.67], [2.91, 1.79, 35.24], [2.37, 3.34, 33.86], [2.91, 1.78, 32.41], [2.37, 3.33, 30.98], [2.91, 1.78, 29.61], [2.38, 3.34, 28.07], [2.92, 1.79, 26.93], [-0.31, 2.41, 36.67], [0.23, 0.86, 35.24], [-0.31, 2.41, 33.86], [0.23, 0.85, 32.41], [-0.31, 2.4, 30.98], [0.23, 0.85, 29.61], [-0.3, 2.41, 28.07], [0.24, 0.86, 26.93], [1.83, 0.55, 36.67], [-1.38, 5.5, 35.24], [1.84, 0.55, 33.86], [-1.38, 5.5, 32.41], [1.84, 0.55, 30.98], [-1.38, 5.5, 29.61], [1.84, 0.55, 28.07], [-1.37, 5.5, 26.93], [4.51, 1.48, 36.67], [1.3, 6.43, 35.24], [4.52, 1.48, 33.86], [1.3, 6.43, 32.41], [4.52, 1.47, 30.98], [1.3, 6.43, 29.62], [4.52, 1.48, 28.08], [1.31, 6.43, 26.95], [2.91, 6.12, 36.67], [3.44, 4.57, 35.24], [2.91, 6.12, 33.86], [3.44, 4.57, 32.41], [2.91, 6.12, 30.98], [3.45, 4.57, 29.61], [2.92, 6.12, 28.08], [3.46, 4.57, 26.94], [-2.46, 4.26, 36.67], [5.59, 2.72, 35.24], [-2.45, 4.26, 33.86], [5.59, 2.71, 32.41], [-2.45, 4.26, 30.98], [5.59, 2.71, 29.61], [-2.45, 4.26, 28.09], [5.6, 2.72, 26.93], [0.22, 5.19, 36.67], [0.76, 3.64, 35.24], [0.23, 5.19, 33.86], [0.76, 3.64, 32.41], [0.23, 5.19, 30.98], [0.76, 3.64, 29.61], [0.23, 5.19, 28.07], [0.77, 3.64, 26.93]], "relaxed_positions_A": [[-1.29, 6.43, 6.53], [2.46, 4.4, 6.53], [-1.17, 2.16, 6.53], [3.75, 6.5, 8.29], [-0.01, 4.33, 8.28], [-2.47, 4.4, 10.04], [1.29, 6.43, 10.04], [1.17, 2.17, 10.04], [2.47, 4.27, 13.49], [6.22, 2.23, 13.49], [2.58, 0.01, 13.49], [0.0, 4.33, 15.24], [3.75, 2.17, 15.25], [1.28, 2.23, 17.0], [-2.46, 4.27, 17.0], [1.18, 6.5, 17.0], [6.24, 2.1, 20.45], [2.48, 0.06, 20.44], [2.58, 4.34, 20.44], [3.77, 2.17, 22.19], [-3.73, 6.5, 22.2], [5.03, 0.02, 23.91], [1.29, 2.12, 23.94], [4.99, 4.33, 23.92], [2.38, 3.33, 36.68], [2.92, 1.79, 35.25], [2.38, 3.34, 33.87], [2.92, 1.78, 32.42], [2.38, 3.33, 30.98], [2.91, 1.79, 29.6], [2.37, 3.33, 28.08], [2.91, 1.79, 26.94], [-0.3, 2.4, 36.68], [0.24, 0.86, 35.25], [-0.3, 2.41, 33.87], [0.24, 0.85, 32.42], [-0.3, 2.4, 30.98], [0.23, 0.86, 29.59], [-0.31, 2.4, 28.08], [0.23, 0.86, 26.94], [1.84, 0.55, 36.68], [-1.37, 5.5, 35.25], [1.85, 0.55, 33.87], [-1.37, 5.5, 32.42], [1.84, 0.55, 30.98], [-1.38, 5.5, 29.6], [1.84, 0.55, 28.08], [-1.38, 5.5, 26.94], [4.53, 1.48, 36.68], [1.31, 6.43, 35.25], [4.53, 1.48, 33.87], [1.31, 6.43, 32.42], [4.52, 1.48, 30.99], [1.3, 6.43, 29.6], [4.52, 1.48, 28.08], [1.3, 6.43, 26.95], [2.92, 6.12, 36.68], [3.45, 4.57, 35.25], [2.92, 6.12, 33.87], [3.45, 4.57, 32.42], [2.91, 6.12, 30.99], [3.45, 4.57, 29.6], [2.91, 6.12, 28.08], [3.45, 4.57, 26.94], [-2.45, 4.26, 36.68], [5.6, 2.71, 35.25], [-2.44, 4.26, 33.87], [5.6, 2.71, 32.42], [-2.45, 4.26, 30.98], [5.59, 2.71, 29.6], [-2.45, 4.26, 28.08], [5.59, 2.72, 26.94], [0.24, 5.19, 36.68], [0.77, 3.64, 35.25], [0.24, 5.19, 33.87], [0.77, 3.64, 32.42], [0.23, 5.19, 30.98], [0.77, 3.64, 29.59], [0.23, 5.19, 28.08], [0.77, 3.64, 26.94]], "largest_force_eV_per_A": 0.015}, "run_times": ["structure search with the learned potential PET-MAD and D3 (80 atoms): 201 s on 16 vCPUs (AMD EPYC).", "r²SCAN+rVV10 potentials and edges of a bulk crystal in our DFT code (8 atoms): 7 s on 16 vCPUs (AMD EPYC).", "HSE06 band edges of a bulk crystal in our DFT code (8 atoms): 19 s on 16 vCPUs (Intel Xeon).", "r²SCAN+rVV10 relaxation of a slab in our DFT code, 5 runs (24 to 80 atoms): 20 to 2,066 s each on 16 vCPUs (AMD EPYC, Intel Xeon).", "r²SCAN+rVV10 single point of a slab in our DFT code, 5 runs (24 to 80 atoms): 29 to 800 s each on 16 vCPUs (AMD EPYC, Intel Xeon)."]}